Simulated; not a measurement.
{"material": "amorphous Si₉₃Y₇ oxynitride with 23% N", "family": "silicate, aluminate and oxynitride glasses", "design": {"Al": 0, "Mg": 0, "Sr": 0, "La": 0, "Y": 7, "Sc": 0, "Ta": 0, "Ti": 0, "nitrogen": 23}, "nominal_atomic_percent": {"Si": 33.67, "Y": 2.53, "O": 49.12, "N": 14.67}, "method": "One small cell of this glass, which a learned potential quenched from the melt. r²SCAN in the DFT code relaxed the atoms without spin, in a cell whose volume the potential had set, and HSE06 was run on the result. A gap lies between a cell's highest filled and lowest empty levels at Γ, so tail and defect states count. The formation energy is from the elements' crystals and O₂ and N₂ molecules, with no correction. The quench is many orders of magnitude faster than any real melt's, and the glass has no hydrogen or pores, so a deposited film may be denser or lighter. This composition may crystallise, unmix or lose nitrogen when it is really melted.", "check_against_measurements": "None of these values has been checked against measurements.", "atoms_in_the_cell": {"N": 12, "O": 39, "Si": 27, "Y": 2}, "shows_crystalline_order": false, "formation_energy_ev_per_atom": -2.438, "r2scan_gap_ev": 4.077, "hse06_gap_ev": 5.064, "relaxation": {"converged": true, "steps": 7, "energy_change_ev": -0.118, "largest_force_left_ev_per_angstrom": 0.041}, "structure_from_the_learned_potential": {"cubic_cell_side_angstrom": 10.285, "positions_angstrom": {"N": [[1.32, 1.126, 3.851], [10.195, 0.337, 1.613], [4.077, 6.973, 0.82], [5.442, 5.049, 9.323], [0.895, 8.584, 3.901], [1.782, 6.669, 2.428], [0.014, 6.179, 7.563], [8.015, 8.765, 1.931], [6.838, 2.55, 4.49], [5.641, 1.407, 9.257], [8.172, 5.034, 5.516], [2.528, 2.257, 6.044]], "O": [[1.87, 10.003, 6.087], [6.489, 3.774, 7.201], [1.573, 6.032, 9.923], [6.892, 6.408, 1.078], [4.31, 1.048, 4.335], [4.097, 9.752, 0.016], [9.136, 2.513, 2.916], [1.144, 2.776, 1.671], [3.505, 2.023, 0.578], [2.868, 6.702, 7.711], [5.905, 9.458, 7.689], [3.085, 4.592, 1.33], [0.435, 1.259, 7.625], [8.041, 0.624, 7.797], [5.903, 7.024, 6.791], [3.168, 2.991, 3.223], [3.01, 4.771, 5.51], [8.743, 2.564, 6.421], [9.613, 0.111, 5.556], [7.451, 4.661, 3.006], [6.684, 2.397, 1.712], [2.946, 9.135, 2.163], [7.538, 3.16, 9.635], [6.016, 7.712, 9.414], [5.479, 8.811, 2.158], [2.036, 4.286, 7.908], [2.99, 0.91, 8.405], [0.461, 4.099, 5.853], [9.362, 6.618, 2.341], [7.049, 7.287, 3.891], [6.616, 10.029, 4.145], [8.138, 7.9, 7.808], [3.605, 7.472, 4.186], [8.094, 5.356, 8.613], [0.035, 6.311, 4.709], [7.793, 0.606, 0.246], [5.579, 5.264, 4.726], [5.867, 1.264, 6.406], [9.148, 7.236, 10.096]], "Si": [[8.737, 10.119, 1.265], [8.323, 7.191, 1.226], [9.821, 5.44, 5.962], [6.494, 7.996, 7.884], [1.971, 3.832, 6.325], [2.723, 3.007, 1.598], [2.452, 8.112, 3.298], [7.086, 5.674, 4.282], [6.849, 4.343, 8.749], [0.253, 1.673, 2.523], [0.782, 10.044, 4.82], [6.393, 0.678, 7.818], [9.28, 1.102, 6.848], [5.893, 1.104, 4.787], [1.988, 1.001, 7.12], [4.191, 8.694, 1.213], [8.968, 6.705, 8.541], [2.844, 1.795, 4.381], [1.622, 5.888, 8.264], [4.012, 0.964, 9.685], [2.543, 6.131, 0.932], [5.593, 6.415, 0.016], [7.501, 3.452, 5.895], [7.566, 3.03, 2.985], [6.746, 8.724, 3.144], [0.289, 7.034, 3.311], [6.848, 1.934, 0.128]], "Y": [[3.76, 5.395, 3.619], [4.551, 5.505, 7.025]]}}, "structure_relaxed_by_dft": {"cubic_cell_side_angstrom": 10.285, "positions_angstrom": {"N": [[1.341, 1.125, 3.875], [10.155, 0.28, 1.753], [4.055, 6.967, 0.795], [5.406, 5.038, 9.301], [0.904, 8.584, 3.903], [1.776, 6.675, 2.426], [10.283, 6.164, 7.559], [7.959, 8.746, 1.88], [6.851, 2.549, 4.485], [5.675, 1.402, 9.257], [8.161, 5.025, 5.537], [2.552, 2.285, 6.05]], "O": [[1.909, 10.022, 6.09], [6.479, 3.758, 7.2], [1.542, 5.994, 9.931], [6.881, 6.357, 1.062], [4.327, 1.031, 4.35], [4.128, 9.749, 10.281], [9.163, 2.532, 2.936], [1.16, 2.714, 1.646], [3.532, 2.024, 0.578], [2.84, 6.748, 7.762], [5.904, 9.448, 7.69], [3.059, 4.581, 1.342], [0.463, 1.278, 7.629], [8.074, 0.603, 7.811], [5.896, 7.002, 6.813], [3.192, 2.974, 3.223], [2.967, 4.825, 5.492], [8.748, 2.548, 6.416], [9.641, 0.115, 5.57], [7.469, 4.67, 3.021], [6.713, 2.42, 1.709], [2.899, 9.145, 2.1], [7.561, 3.18, 9.632], [6.043, 7.696, 9.427], [5.428, 8.794, 2.192], [2.049, 4.318, 7.881], [3.012, 0.928, 8.407], [0.452, 4.095, 5.826], [9.358, 6.624, 2.305], [7.048, 7.286, 3.893], [6.646, 10.039, 4.113], [8.134, 7.914, 7.785], [3.611, 7.52, 4.15], [8.023, 5.4, 8.6], [10.285, 6.318, 4.703], [7.833, 0.636, 0.256], [5.577, 5.261, 4.723], [5.904, 1.241, 6.406], [9.122, 7.244, 10.072]], "Si": [[8.715, 10.114, 1.304], [8.296, 7.176, 1.198], [9.808, 5.427, 5.959], [6.494, 7.98, 7.888], [1.966, 3.856, 6.311], [2.735, 2.994, 1.607], [2.441, 8.124, 3.262], [7.083, 5.676, 4.301], [6.827, 4.34, 8.743], [0.267, 1.661, 2.552], [0.8, 10.033, 4.838], [6.428, 0.652, 7.823], [9.308, 1.1, 6.86], [5.918, 1.1, 4.785], [2.014, 1.017, 7.12], [4.166, 8.685, 1.203], [8.941, 6.712, 8.517], [2.865, 1.794, 4.388], [1.603, 5.9, 8.272], [4.042, 0.966, 9.684], [2.514, 6.115, 0.933], [5.576, 6.397, 10.281], [7.498, 3.435, 5.91], [7.599, 3.042, 2.988], [6.732, 8.714, 3.128], [0.278, 7.039, 3.301], [6.884, 1.95, 0.13]], "Y": [[3.758, 5.441, 3.631], [4.496, 5.536, 7.074]]}}, "run_times": ["a learned potential's quench at 7 K/ps in LAMMPS, 4 melts to a run, 4 runs (398 to 401 atoms): 3,769 to 5,659 s each on 4 vCPUs (AMD EPYC).", "a learned potential's quench of 6 small cells in LAMMPS (80 atoms): 192 s on 4 vCPUs (AMD EPYC).", "r²SCAN relaxation, 6 runs (80 to 83 atoms): 18 to 66 s each on 16 vCPUs (AMD EPYC, Intel Xeon).", "r²SCAN single point, 6 runs (80 to 83 atoms): 9 to 16 s each on 16 vCPUs (Intel Xeon).", "HSE06 single point, 6 runs (80 to 83 atoms): 23 to 30 s each on 16 vCPUs (Intel Xeon)."]}